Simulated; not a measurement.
{"film": "amorphous In–Ga–Zn oxide (In:Ga:Zn = 2:1:3)", "defect": "one F in place of an O", "series": "F atoms in place of O in amorphous In–Ga–Zn oxide (In:Ga:Zn = 2:1:3), from site to site", "method": "Plane-wave PAW DFT in our DFT code, at the one k-point (¼, ¼, ¼) and at the film's own fixed lattice. r²SCAN found the structures, with the middle of a smooth cutoff at 330 eV in the searches and then at 540 eV. HSE06, DD-PBE0 and HISS are single points at those structures, at 510 eV. DD-PBE0 has 1/ε∞ = 0.26 of exact exchange, by the film's calculated ε∞, and HISS is a double range-separated hybrid. An even number of electrons was relaxed without spin, and then tested for a lower magnetic state in r²SCAN, but not in the hybrids. \"HSE06, relaxed\" is no single point, but has each structure converged again in HSE06. At each charge DFT relaxed starting structures about the site. Where a first round of those gave a form of the wanted sort, with an even number of electrons, a learned potential proposed more. The lowest form of that sort was taken, which needn't be the lowest in the cell. Where hops were searched, it then settled, step by step, into any lower minimum that it reaches with its charge kept, either over less than 0.2 eV or, if that minimum is no hop away, by a way no higher than its lowest hop. The film wasn't annealed about it. At +1 it's the ion F⁻ at the chosen O's site, or within 2.5 Å of it. At −1, r²SCAN searched for a form that traps two further electrons on metals, of which one lies within 4.2 Å of that site or of the ion. Where there is none, or the level (+1/−1) lies over the conduction edge, it's a shallow donor as far as this search shows, and any such trap is at most metastable. Its starts had the ion at or beside its site, so that form and level are for an ion that has had no time to diffuse away. Parting into a neutral vacancy and a distant ion is often lower, and is estimated apart, where both were calculated. That adds the vacancy's formation energy to that of the added ion that is its cell's lowest in r²SCAN, with no interaction or barrier. Charge 0 wasn't searched, since all three traps of one electron that we tested gave it to the band in a larger cell. A hop moves the defect by over 1.5 Å, or changes which anions are bonded to each other. It keeps its charge all the way, and in r²SCAN has a barrier back of at least 0.15 eV. Ways on which the charge leaves for a band weren't aimed at, and don't count. A move of under 2.5 Å counts only if the ion both loses a metal and gains one. Changing places with an O was hardly searched. A hop may only cross the void that it's in, and leaving that can take several times as much, so the lowest doesn't show how mobile it is. Its hops were aimed at places between the film's atoms. Most leave its own site vacant, though an O may move in. Those by way of a second vacancy, which may be far lower, weren't searched. A hop's barrier is r²SCAN's highest saddle over the start, with no zero-point energy or correction for images. Where it has several, those within 0.1 eV of that one were tested too, and some lower ones, as where its prefactor is large. Its rate adds the waiting time over any of them that lengthens the wait by a quarter or more in some method. An untested one may still be the slowest. A rate is along that one way, and counts no time in any minimum but the start. A hop's end may fall further. A single hop may be undone, so these aren't the activation energies of diffusion. Climbing-image nudged elastic bands (NEBs) ran towards the likeliest neighbouring minima. A saddle was sought at each hump, and any that converged was relaxed down both sides, until saddles, or NEBs with no hump, joined the two ends, or a few rounds had run. The lowest hops found are given, with each sort of end in turn. Rates are from harmonic transition-state theory with quantum modes and no thermal expansion, times Skodje and Truhlar's tunnelling factor for a parabolic barrier. A prefactor is one saddle's rate divided by exp(−barrier/kT), so it includes the zero-point energy, which the barrier leaves out. Every method's rate has r²SCAN's prefactor, in which any other mode within 15 cm⁻¹ of zero counts as 15. The modes are the whole cell's, at the lower cutoff. Structures and charges are r²SCAN's. A way that was still unjoined after a few rounds of NEBs was dropped, unless those put it under every joined hop, in which case more were run. In, Ga and Zn count as bonded to O, F or N within 2.65, 2.35 and 2.5 Å, and to Cl within 0.35 more. Two anions are bonded within 2.1 Å, or 2.3 with Cl. A metal's count of O leaves out an added O₂. Its bond to O is broken or made if it passes that length by 0.15 Å on both sides.", "film's_making": "The film is modelled by 7 cubic, periodic and stoichiometric cells of 162 atoms, with no surface and no hydrogen of their own. A learned potential cooled each from a melt, at 10 K/ps from 1,900 to 700 K, at no pressure. 3 more of this film's cells were dropped for beginning to crystallise. r²SCAN relaxed the cells to zero pressure, though a cube keeps a shear stress of about 1 GPa, and aged them: it put a vacancy (neutral, and +2) or a proton at each O, or a hydride beside each metal atom, relaxed, undid that and relaxed again, and kept any form that was over 0.04 eV lower with no O–O or metal–metal bond. A wider search can still find lower ones. A sputtered or ALD film isn't made so, and its structure may differ.", "known_errors": "At 14 sites of seven such defects in two compositions, r²SCAN's search was repeated with about twice the starts and paths. Two, of F and Cl in an O's place, found lower starts and hadn't ended. Of the others' 14 lowest barriers, eight stayed within 0.05 eV, and six fell, by 3 to 23%, so a lower hop is often missed. Converged again in cells four times as large, in r²SCAN at the lower cutoff, 13 barriers moved by 0.06 eV (root mean square; 4% of their mean), and one of them by about 20%. Another, which moves 26 atoms, didn't converge there. At the same structures, 94 r²SCAN barriers, none of them O₂'s, differed in VASP by 0.05 eV (root mean square; 4% of their mean), and the oxide ion's by 9%. Against the RPA at the same structures, 131 barriers of F, Cl, N₂ and the oxide ion differed by 8% in r²SCAN, 4% in HSE06, 5% in DD-PBE0 and 14% in HISS (root mean squares, over their mean of 1.3 eV). These defects' prefactors weren't tested, and nor was the harmonic approximation.", "lab_check": "We know of no measured barrier or rate that is surely this defect's, so these values are unchecked.", "cell": {"atoms": "In24 Ga12 Zn36 O90", "side_Å": 12.69, "film's_density_g/cm³": 6.06}, "site": "cell 3, site 121 (In2Zn2), an O that was chosen at random, apart from its cell's others", "charges": [{"charge": "+1", "start": {"it_is": "a fluoride ion", "its_anions": [{"atom": "F", "its_metals_(and_how_many_O_each_has)": "Zn at 2.13 Å (3 O), In at 2.14 Å (3 O), In at 2.40 Å (5 O)", "Bader_charge_e": -0.8}]}, "search": "18 relaxations at neighbouring places, 22 NEBs and 14 saddles, some of which may be the same", "hops": [{"hop": "F moves to another place", "its_move_Å": 4.25, "its_metals": {"kept": "Zn", "lost": "In2", "gained": "Zn2"}, "from_its_site_at_the_start_and_the_end_Å": [0.1, 4.3], "an_O_ends_within_1_Å_of_where_it_was": false, "saddles_on_the_way": 3, "film's_change": {"furthest_move": "F by 4.25 Å", "move_over_0.5_Å": "1 F"}, "saddle": {"its_unstable_mode_moves_most": "Zn", "its_anions": [{"atom": "F", "its_metals_(and_how_many_O_each_has)": "Zn at 1.97 Å (2 O), Ga at 2.10 Å (4 O), Zn at 2.18 Å (4 O)", "Bader_charge_e": -0.8}], "moving_O's_metals": "Ga at 1.85 Å (4 O), In at 2.07 Å (5 O), In at 2.13 Å (6 O)", "atoms_within_3.5_Å_of_the_moving_O_xyz": "O 0.00 0.00 0.00; Ga -0.24 -0.99 1.55; In 0.79 1.92 0.00; In -0.14 -1.64 -1.35; F -2.27 -0.61 1.15; O -1.61 -0.34 -2.09; O -0.67 -2.59 0.61; Zn -2.69 -0.01 -0.67; O 0.58 1.79 2.11; O 2.69 0.96 0.25; O 1.54 -1.15 2.20; Zn 2.81 -0.77 -0.56; O 0.26 2.16 -2.11; O 1.78 -2.37 -0.98; Zn 2.27 0.80 2.22; Zn -0.30 0.73 -3.23; O -0.82 -0.49 3.26", "imaginary_wavenumber_cm⁻¹": 59}, "end": {"it_is": "a fluoride ion", "its_anions": [{"atom": "F", "its_metals_(and_how_many_O_each_has)": "Zn at 1.97 Å (3 O), Zn at 2.04 Å (4 O), Zn at 2.25 Å (4 O)", "Bader_charge_e": -0.8}]}, "end_over_the_start_eV": {"r²SCAN": 2.15, "HSE06": 2.26, "DD-PBE0": 2.27, "HISS": 2.37, "HSE06, relaxed": 2.27}, "barrier_eV": {"r²SCAN": 2.55, "HSE06": 2.68, "DD-PBE0": 2.69, "HISS": 2.86, "HSE06, relaxed": 2.7}, "barrier's_range_across_methods": {"eV": 0.31, "percent_of_their_mean": 12}, "zero-point_change_eV": -0.01, "rates": {"100 °C": {"prefactor_THz": 7.6, "log10_of_the_rate_per_second": {"r²SCAN": -21.5, "HSE06": -23.3, "DD-PBE0": -23.4, "HISS": -25.7, "HSE06, relaxed": -23.5}, "range_in_decades": 4.2}, "250 °C": {"prefactor_THz": 7.4, "log10_of_the_rate_per_second": {"r²SCAN": -11.7, "HSE06": -12.9, "DD-PBE0": -13.0, "HISS": -14.7, "HSE06, relaxed": -13.1}, "range_in_decades": 3.0}, "400 °C": {"prefactor_THz": 7.3, "log10_of_the_rate_per_second": {"r²SCAN": -6.2, "HSE06": -7.2, "DD-PBE0": -7.3, "HISS": -8.5, "HSE06, relaxed": -7.3}, "range_in_decades": 2.3}}}], "barriers_of_the_other_hops_that_were_found,_in_r²SCAN_at_the_lower_cutoff_eV": [2.76, 3.47, 3.62]}], "note_on_the_runs": "A run of rough relaxations has up to four, with the time of all and the steps of the longest.", "run_times": ["rough r²SCAN relaxations of a search, in our DFT code, 5 runs (162 atoms): 487 to 2,435 s each on 4 vCPUs (AMD EPYC 9755, Intel Xeon).", "rough r²SCAN bands, with their saddles and descents, in our DFT code, 22 runs (162 atoms): 238 to 2,020 s each on 4 vCPUs (AMD EPYC, AMD EPYC 9755).", "r²SCAN saddle search and single point, in our DFT code (162 atoms): 271 s on 8 vCPUs (AMD EPYC).", "single points in HSE06, DD-PBE0, HISS, with the search for lower states, in our DFT code, 2 runs (162 atoms): 37 to 40 s each on one H100.", "HSE06 saddle search and single point, in our DFT code (162 atoms): 31 s on one H100.", "r²SCAN relaxation and single point, in our DFT code (162 atoms): 183 s on 8 vCPUs (AMD EPYC).", "HSE06 relaxation and single point, in our DFT code (162 atoms): 22 s on one H100.", "the whole cell's rough r²SCAN force constants, by finite differences, in our DFT code, 2 runs (162 atoms): 194 to 211 s each on one H100."]}